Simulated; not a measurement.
{"property": "nucleation of a metal on a surface: a small cluster, flat against heaped", "metal": "Ag", "atoms": 6, "substrate": "bare TaC(100)", "series": ["Ag clusters on bare TaC(100), by the number of atoms", "Clusters of 6 atoms on bare TaC(100), by the metal", "Clusters of 6 Ag atoms, by the substrate"], "slab": "The slab was cut from the bulk crystal, with 4 atomic layers. The lowest 2 are held at the bulk's places. Its cell has 104 atoms. ", "method": "Plane-wave PAW DFT, with a dipole correction, a 3×3 k-mesh and 0.15 eV of Gaussian smearing, from which the energies are extrapolated to none. r²SCAN+rVV10 (cutoff 450 eV) chose the structures. RPBE (420 eV) and PBEsol (420 eV) relaxed those again wherever they give a value, with no wider search. All are on r²SCAN+rVV10's lattice. In the DFT code each final energy had a search for lower electronic states with collinear spins, which doesn't try every magnetic order. There is no spin–orbit, zero-point or thermal term, and no vibrations were calculated. The free atom is in each method's lowest state, which needn't be the real atom's.", "search": "The learned potentials PET-MAD-S v1.6.0 and PET-OMat-S v1.0.0 (with D3) and a third one relaxed 490 random, grown and altered starts, and any that split or came within 4.3 Å of its periodic image was dropped. r²SCAN+rVV10 at 450 eV on a 2×2 k-mesh shifted off Γ began to relax 21 of their low structures, and went on with 8, of which 4 had the full settings. A potential also chose some of the relaxations' steps, but every structure here ends on DFT's own forces (at most 0.06 eV/Å, or 0.08 in the other relaxed methods).", "definitions": "A cluster is heaped if an atom sits on top of others, or stands over 1.2 Å above one and clearly further from the slab, so an upright one counts. Any other is called flat, and can be tilted, puckered or even three-dimensional. Either may be a saddle. One under which a bond of the slab has parted counts apart, as reacted. Reactions, alloying and defects weren't searched for. But for their difference, the energies are of the lower of flat and heaped, and a positive binding is a gain.", "known_errors": "This method missed our own marks against measurements. In r²SCAN+rVV10, dimers' binding on metals had a median error of 47% (0.09 eV; always guessing the measured median gives 34%), too strong in 6 of 14, with the right sign in 10 of 11 changes over 0.1 eV. Lone atoms' binding, nearly all on metals, had a median error of 26% (0.53 eV; always guessing the measured median gives 15%), too strong in 21 of 26, with the right sign in 48 of 62 changes over 0.1 eV. Whether the flat cluster of six is the lower gave the observed wetting in 50 of 59 pairs, and wrongly said 'wets' in 9 and 'does not wet' in 0, while guessing that metals alone are wetted gets 50. No nitride, silica or passivated face was among these. A search of twice the effort from another seed, on 25 random pairs of this sort, ended over 0.1 eV lower for 8 of 129 structures and as much higher for 1 (by at most 1.2 eV, or 11% of that one's binding against free atoms). It found 6 forms that the first hadn't, and missed 3. With a denser mesh (and a metal one layer thicker) or a wider sheet, the binding per atom of 12 clusters of four against free atoms moved by at most 0.09 eV (2%). Heaped less flat moved by at most 0.11 eV (10% of its mean size), but for one case whose new search missed the lowest heap, by 2.0 eV.", "energies_eV": {"heaped less flat, for the whole cluster (positive if flat is lower)": {"r²SCAN+rVV10": 0.01, "RPBE": 0.09, "PBEsol": -0.1}, "binding per atom, against lone adatoms": {"r²SCAN+rVV10": 0.69, "RPBE": 0.43, "PBEsol": 0.68}, "binding of the last atom, against a lone adatom": {"r²SCAN+rVV10": 0.92, "RPBE": 0.57, "PBEsol": 0.94}, "energy per atom over the bulk metal": {"r²SCAN+rVV10": 0.66, "RPBE": 0.42, "PBEsol": 0.59}, "binding per atom, against free atoms": {"r²SCAN+rVV10": 2.51, "RPBE": 1.59, "PBEsol": 2.5}, "binding against two clusters, of 4 and 2 atoms": {"r²SCAN+rVV10": 1.15, "RPBE": 0.82, "PBEsol": 1.14}, "binding against two clusters, of 3 and 3 atoms": {"r²SCAN+rVV10": 1.5, "RPBE": 1.29, "PBEsol": 1.39}}, "agreement_on_the_sign": {"heaped less flat, for the whole cluster (positive if flat is lower)": "the methods disagree", "binding per atom, against lone adatoms": "all 3 methods agree"}, "structures_in_r²SCAN+rVV10": {"surface_cell_ang": [[11.35, 0.0], [0.0, 11.35]], "flat": {"shape": "planar", "raised_atoms": 0, "distances_between_neighbours_ang": [2.76, 2.76, 2.76, 2.76, 2.81, 2.82, 2.82, 2.83, 2.83], "each_atom's_nearest_in_the_slab_ang": ["C 2.70, Ta 2.88", "C 2.68, Ta 2.91, Ta 2.99, C 3.08", "C 2.70, Ta 2.88", "C 2.67, Ta 2.91, Ta 2.99", "C 2.51, Ta 2.88", "C 2.51, Ta 2.88"], "heights_over_the_clean_slab's_highest_atom_but_H_ang": [2.43, 2.35, 2.43, 2.34, 2.28, 2.28], "largest_move_of_a_slab_atom_but_H_ang": 0.09, "bader_charge_e": -0.54, "atoms'_Hirshfeld_moments_muB": [0.0, 0.0, 0.0, 0.0, 0.0, 0.0], "moment_of_the_cell_muB": 0.0, "work_function_eV": 4.05, "binding_within_the_cluster_lifted_off_and_frozen_eV": 8.22, "binding_of_that_frozen_cluster_to_the_slab_eV": 6.83, "distance_to_its_periodic_image_ang": 6.6, "atoms_from_its_middle_ang": ["Ag 1.41 0.09 0.08", "Ag -0.20 2.39 -0.01", "Ag -1.42 -0.09 0.08", "Ag 0.21 -2.39 -0.01", "Ag -3.02 2.15 -0.07", "Ag 3.02 -2.15 -0.07"], "nearest_slab_atoms_ang": ["C -3.94 2.64 -2.35", "C 3.95 -2.63 -2.35", "C -0.44 -3.51 -2.34", "C 0.45 3.52 -2.34", "C 1.31 -0.86 -2.45", "C -1.30 0.87 -2.45", "Ta 1.75 -3.07 -2.48", "Ta -1.74 3.08 -2.48", "Ta -0.89 -1.31 -2.48", "Ta 0.90 1.32 -2.48", "Ta -3.50 0.42 -2.47", "Ta 3.51 -0.41 -2.47", "C -3.07 -1.75 -2.37", "C 3.08 1.76 -2.37"]}, "heaped": {"shape": "three-dimensional", "raised_atoms": 1, "distances_between_neighbours_ang": [2.71, 2.71, 2.73, 2.73, 2.75, 2.75, 2.81, 2.81, 2.82, 2.87], "each_atom's_nearest_in_the_slab_ang": ["Ta 3.91", "C 2.24", "C 2.24", "C 2.29", "Ta 2.93", "C 2.29"], "heights_over_the_clean_slab's_highest_atom_but_H_ang": [3.69, 2.16, 2.16, 2.17, 2.81, 2.17], "largest_move_of_a_slab_atom_but_H_ang": 0.07, "bader_charge_e": -0.42, "atoms'_Hirshfeld_moments_muB": [0.0, 0.0, 0.0, 0.0, 0.0, 0.0], "moment_of_the_cell_muB": 0.0, "work_function_eV": 4.09, "binding_within_the_cluster_lifted_off_and_frozen_eV": 9.15, "binding_of_that_frozen_cluster_to_the_slab_eV": 5.89, "distance_to_its_periodic_image_ang": 7.0, "atoms_from_its_middle_ang": ["Ag 0.16 -0.11 1.17", "Ag 2.41 0.09 -0.37", "Ag 0.85 -2.26 -0.37", "Ag 0.46 2.12 -0.36", "Ag -2.11 1.40 0.28", "Ag -1.77 -1.25 -0.36"], "nearest_slab_atoms_ang": ["C 0.97 -2.56 -2.58", "C 2.74 0.08 -2.58", "C 0.08 1.81 -2.59", "C -1.65 -0.77 -2.59", "Ta -2.12 1.41 -2.65", "Ta -1.23 -3.02 -2.65", "Ta 2.31 2.29 -2.65", "Ta 0.51 -0.34 -2.72", "Ta -0.35 4.03 -2.67", "Ta -3.85 -1.24 -2.67", "Ta 3.17 -2.12 -2.66"]}}, "lone_adatom": {"binding_against_the_free_atom_eV": {"r²SCAN+rVV10": 1.82, "RPBE": 1.16, "PBEsol": 1.82}, "in_r²SCAN+rVV10": {"each_atom's_nearest_in_the_slab_ang": ["C 2.84, C 2.84, Ta 2.87, Ta 2.87"], "heights_over_the_clean_slab's_highest_atom_but_H_ang": [2.29], "largest_move_of_a_slab_atom_but_H_ang": 0.07, "bader_charge_e": -0.22, "atoms'_Hirshfeld_moments_muB": [0.0], "moment_of_the_cell_muB": 0.0, "work_function_eV": 3.72}}, "free_atom's_unpaired_electrons": {"r²SCAN+rVV10": 1.0, "RPBE": 1.0, "PBEsol": 1.0}, "bulk_metal_cohesive_energy_eV": {"r²SCAN+rVV10": 3.17, "RPBE": 2.02, "PBEsol": 3.09}, "clean_slab_in_r²SCAN+rVV10": {"work_function_eV": 3.57}, "other_runs": "Those of the lone adatom, the clean slab and the other references are in this pair's record of two atoms, and each smaller cluster's in its own.", "run_times": ["relaxations with a learned potential, and not DFT, 5 runs (110 atoms): 1 to 11 s each on one shared H100.", "search for a cluster's structures on the learned potential PET-MAD-S v1.6.0 (110 atoms): 348 s on 8 vCPUs (Intel Xeon).", "search for a cluster's structures on the learned potential PET-OMat-S v1.0.0 (110 atoms): 265 s on 8 vCPUs (Intel Xeon).", "r²SCAN+rVV10 points of a first look at a cluster, in the DFT code, 7 runs (110 atoms): 125 to 460 s each on 8 vCPUs (AMD EPYC, AMD EPYC 9755, Intel Xeon).", "r²SCAN+rVV10 points of a first look at a cluster (first steps chosen on PET-OMat-S v1.0.0, corrected to them), in the DFT code, 10 runs (110 atoms): 146 to 498 s each on 8 vCPUs (AMD EPYC, AMD EPYC 9755, Intel Xeon).", "r²SCAN+rVV10 points of a first look at a cluster (first steps chosen on PET-MAD-S v1.6.0, corrected to them), in the DFT code, 4 runs (110 atoms): 172 to 369 s each on 8 vCPUs (AMD EPYC, AMD EPYC 9755, Intel Xeon).", "r²SCAN+rVV10 points that relax a cluster (first steps chosen on PET-OMat-S v1.0.0, corrected to them), in the DFT code (110 atoms): 154 s on 8 vCPUs (Intel Xeon).", "r²SCAN+rVV10 points that relax a cluster, with the search for lower states (first steps chosen on PET-MAD-S v1.6.0, corrected to them), in the DFT code (110 atoms): 649 s on 32 vCPUs (Intel Xeon).", "r²SCAN+rVV10 points that relax a cluster, with the search for lower states, in the DFT code (110 atoms): 1,156 s on 32 vCPUs (Intel Xeon).", "r²SCAN+rVV10 points that relax a cluster, with the search for lower states (first steps chosen on PET-OMat-S v1.0.0, corrected to them), in the DFT code, 2 runs (110 atoms): 785 to 1,051 s each on 32 vCPUs (Intel Xeon).", "RPBE points that relax a cluster, with the search for lower states, in the DFT code (110 atoms): 516 s on 32 vCPUs (AMD EPYC 9755).", "PBEsol points that relax a cluster, with the search for lower states, in the DFT code (110 atoms): 366 s on 32 vCPUs (Intel Xeon).", "r²SCAN+rVV10 single points of a cluster lifted off its slab, with the search for lower states, in the DFT code, 2 runs (6 atoms): 36 to 137 s each on 8 vCPUs (AMD EPYC).", "RPBE points that relax a cluster, with the search for lower states (first steps chosen on PET-OMat-S v1.0.0, corrected to them), in the DFT code (110 atoms): 688 s on 32 vCPUs (Intel Xeon).", "PBEsol points that relax a cluster, with the search for lower states (first steps chosen on PET-OMat-S v1.0.0, corrected to them), in the DFT code (110 atoms): 382 s on 32 vCPUs (Intel Xeon)."]}